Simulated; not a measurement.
{"series": "Slip in zinc-blende GaN", "what_changes": "the fault or slip", "about": "These values are gathered from the members' own records, and the series may have further members that aren't given here. A pair of members is compared in the methods that have both. The methods disagree on it if two put it in opposite orders, each by more than any stated margin, and it's otherwise too close to tell if one is within that margin. Signs are counted likewise. A percentage is null where the mean size is within the margin. Agreement between methods doesn't show that they're right.", "quantities": [{"quantity": "the highest energy on the straight path, in mJ/m²", "methods_and_checks": ["r²SCAN relaxed a member in the DFT code, with plane waves and PAW, and any other functional is a single point on that structure, scaled to its own volume but for HSE06 and TASK. The energy of slip hasn't been checked against measurements."], "members": [{"member": "slip by 1/2[1 -1 0] on (1 1 0)", "r2SCAN": 3162.0, "HSE06": 3232.0, "PBEsol": 2946.0, "LDA": 3106.0}, {"member": "slip by 1/2[1 -1 0] on (1 1 1), in the glide set", "note": "In HSE06 the DFT code warned of gap_may_close. That is a numerical caution on a cell with little or no gap, and not a finding.", "r2SCAN": 6849.0, "HSE06": 7119.0, "PBEsol": 6460.0, "LDA": 6843.0}, {"member": "slip by 1/2[1 -1 0] on (1 1 1), in the shuffle set", "r2SCAN": 2528.0, "HSE06": 2586.0, "PBEsol": 2346.0, "LDA": 2474.0}, {"member": "slip by 1/2[1 1 0] on (0 0 1)", "r2SCAN": 5055.0, "HSE06": 5206.0, "PBEsol": 4657.0, "LDA": 4911.0}, {"member": "slip by 1/6[1 1 -2] on (1 1 1), in the glide set", "r2SCAN": 1843.0, "HSE06": 1853.0, "PBEsol": 1775.0, "LDA": 1895.0}, {"member": "slip by 1/6[1 1 -2] on (1 1 1), in the glide set, beside an intrinsic fault, as in twinning", "r2SCAN": 1819.0, "HSE06": 1822.0, "PBEsol": 1755.0, "LDA": 1875.0}], "agreement": {"margin": 5.0, "all methods": {"on_each_member's_sign": {"agree": 6, "disagree": 0}, "on_each_pair's_order": {"agree": 15, "disagree": 0}}, "HSE06 against r2SCAN": {"on_each_member's_sign": {"agree": 6, "disagree": 0}, "on_each_pair's_order": {"agree": 15, "disagree": 0}, "mean_difference": 93.7, "mean_absolute_difference_as_percent_of_the_mean_size": 2.6, "mean_absolute_difference_in_changes_between_members_as_percent_of_their_mean_size": 5.0}, "PBEsol against r2SCAN": {"on_each_member's_sign": {"agree": 6, "disagree": 0}, "on_each_pair's_order": {"agree": 15, "disagree": 0}, "mean_difference": -220.0, "mean_absolute_difference_as_percent_of_the_mean_size": 6.2, "mean_absolute_difference_in_changes_between_members_as_percent_of_their_mean_size": 7.5}, "LDA against r2SCAN": {"on_each_member's_sign": {"agree": 6, "disagree": 0}, "on_each_pair's_order": {"agree": 15, "disagree": 0}, "mean_difference": -25.3, "mean_absolute_difference_as_percent_of_the_mean_size": 1.7, "mean_absolute_difference_in_changes_between_members_as_percent_of_their_mean_size": 3.9}}}, {"quantity": "the highest energy on the path that relaxes sideways, in mJ/m²", "methods_and_checks": ["r²SCAN relaxed a member in the DFT code, with plane waves and PAW, and any other functional is a single point on that structure, scaled to its own volume but for HSE06 and TASK. The energy of slip hasn't been checked against measurements."], "members": [{"member": "slip by 1/2[1 -1 0] on (1 1 1), in the glide set", "note": "In HSE06 the DFT code warned of gap_may_close. That is a numerical caution on a cell with little or no gap, and not a finding.", "r2SCAN": 1842.0, "HSE06": 1853.0, "PBEsol": 1775.0, "LDA": 1894.0}, {"member": "slip by 1/2[1 1 0] on (0 0 1)", "r2SCAN": 4889.0, "HSE06": 5018.0, "PBEsol": 4590.0, "LDA": 4834.0}], "agreement": {"margin": 5.0, "all methods": {"on_each_member's_sign": {"agree": 2, "disagree": 0}, "on_each_pair's_order": {"agree": 1, "disagree": 0}}, "HSE06 against r2SCAN": {"on_each_member's_sign": {"agree": 2, "disagree": 0}, "on_each_pair's_order": {"agree": 1, "disagree": 0}, "mean_difference": 70.0, "mean_absolute_difference_as_percent_of_the_mean_size": 2.1, "mean_absolute_difference_in_changes_between_members_as_percent_of_their_mean_size": 3.9}, "PBEsol against r2SCAN": {"on_each_member's_sign": {"agree": 2, "disagree": 0}, "on_each_pair's_order": {"agree": 1, "disagree": 0}, "mean_difference": -183.0, "mean_absolute_difference_as_percent_of_the_mean_size": 5.4, "mean_absolute_difference_in_changes_between_members_as_percent_of_their_mean_size": 7.6}, "LDA against r2SCAN": {"on_each_member's_sign": {"agree": 2, "disagree": 0}, "on_each_pair's_order": {"agree": 1, "disagree": 0}, "mean_difference": -1.5, "mean_absolute_difference_as_percent_of_the_mean_size": 1.6, "mean_absolute_difference_in_changes_between_members_as_percent_of_their_mean_size": 3.5}}}]}